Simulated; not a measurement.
{"series": "Ordered monolayers: R = benzyl; bare Cu(100); 3.94 molecules per nm²", "what_changes": "the head", "about": "These values are gathered from the members' own records, and the series may have further members that aren't given here. A pair of members is compared in the methods that have both. The methods disagree on it if two put it in opposite orders, each by more than any stated margin, and it's otherwise too close to tell if one is within that margin. Signs are counted likewise. A percentage is null where the mean size is within the margin. Agreement between methods doesn't show that they're right.", "quantities": [{"quantity": "the energy of the equation, per molecule, in eV", "methods_and_checks": ["Plane-wave PAW DFT in VASP 6.6.1, at 0 K with no vibrations. rev-vdW-DF2 relaxed the structures, and r²SCAN+rVV10, optB88-vdW and BEEF-vdW are single points on those. These calculations missed our marks against measured monolayers, as their changes of work function are off by 69 to 87%, mostly too negative, and their energies are unchecked. A second, harder search of 55 random layers found a packing over 0.1 eV lower for 3 of them, by up to 0.3 eV (16%). It moved their changes of work function, which depend strongly on the packing, by about 0.14 eV (12%) on average, and by up to 1.6 eV."], "members": [{"member": "R–COOH → RCOO* + ½ H₂", "rev-vdW-DF2": -1.37, "r²SCAN+rVV10": -1.69, "optB88-vdW": -1.65, "BEEF-vdW": -0.9}, {"member": "R–SH → RS* + ½ H₂", "rev-vdW-DF2": -1.85, "r²SCAN+rVV10": -2.19, "optB88-vdW": -1.96, "BEEF-vdW": -1.28}], "agreement": {"margin": 0.1, "all methods": {"on_each_member's_sign": {"agree": 2, "disagree": 0}, "on_each_pair's_order": {"agree": 1, "disagree": 0}}, "r²SCAN+rVV10 against rev-vdW-DF2": {"on_each_member's_sign": {"agree": 2, "disagree": 0}, "on_each_pair's_order": {"agree": 1, "disagree": 0}, "mean_difference": -0.33, "mean_absolute_difference_as_percent_of_the_mean_size": 20.5, "mean_absolute_difference_in_changes_between_members_as_percent_of_their_mean_size": 4.2}, "optB88-vdW against rev-vdW-DF2": {"on_each_member's_sign": {"agree": 2, "disagree": 0}, "on_each_pair's_order": {"agree": 1, "disagree": 0}, "mean_difference": -0.195, "mean_absolute_difference_as_percent_of_the_mean_size": 12.1, "mean_absolute_difference_in_changes_between_members_as_percent_of_their_mean_size": 35.4}, "BEEF-vdW against rev-vdW-DF2": {"on_each_member's_sign": {"agree": 2, "disagree": 0}, "on_each_pair's_order": {"agree": 1, "disagree": 0}, "mean_difference": 0.52, "mean_absolute_difference_as_percent_of_the_mean_size": 32.3, "mean_absolute_difference_in_changes_between_members_as_percent_of_their_mean_size": 20.8}}}, {"quantity": "the change of work function, in eV", "methods_and_checks": ["Plane-wave PAW DFT in VASP 6.6.1, at 0 K with no vibrations. rev-vdW-DF2 relaxed the structures, and r²SCAN+rVV10, optB88-vdW and BEEF-vdW are single points on those. These calculations missed our marks against measured monolayers, as their changes of work function are off by 69 to 87%, mostly too negative, and their energies are unchecked. A second, harder search of 55 random layers found a packing over 0.1 eV lower for 3 of them, by up to 0.3 eV (16%). It moved their changes of work function, which depend strongly on the packing, by about 0.14 eV (12%) on average, and by up to 1.6 eV."], "members": [{"member": "R–COOH → RCOO* + ½ H₂", "rev-vdW-DF2": -0.63, "r²SCAN+rVV10": -0.67, "optB88-vdW": -0.59, "BEEF-vdW": -0.46}, {"member": "R–SH → RS* + ½ H₂", "rev-vdW-DF2": -1.41, "r²SCAN+rVV10": -1.47, "optB88-vdW": -1.35, "BEEF-vdW": -1.26}], "agreement": {"margin": 0.3, "all methods": {"on_each_member's_sign": {"agree": 2, "disagree": 0}, "on_each_pair's_order": {"agree": 1, "disagree": 0}}, "r²SCAN+rVV10 against rev-vdW-DF2": {"on_each_member's_sign": {"agree": 2, "disagree": 0}, "on_each_pair's_order": {"agree": 1, "disagree": 0}, "mean_difference": -0.05, "mean_absolute_difference_as_percent_of_the_mean_size": 4.9, "mean_absolute_difference_in_changes_between_members_as_percent_of_their_mean_size": 2.6}, "optB88-vdW against rev-vdW-DF2": {"on_each_member's_sign": {"agree": 2, "disagree": 0}, "on_each_pair's_order": {"agree": 1, "disagree": 0}, "mean_difference": 0.05, "mean_absolute_difference_as_percent_of_the_mean_size": 4.9, "mean_absolute_difference_in_changes_between_members_as_percent_of_their_mean_size": 2.6}, "BEEF-vdW against rev-vdW-DF2": {"on_each_member's_sign": {"agree": 2, "disagree": 0}, "on_each_pair's_order": {"agree": 1, "disagree": 0}, "mean_difference": 0.16, "mean_absolute_difference_as_percent_of_the_mean_size": 15.7, "mean_absolute_difference_in_changes_between_members_as_percent_of_their_mean_size": 2.6}}}]}